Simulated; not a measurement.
{"series": "Wet etching by OH⁻, with 3 further water molecules: Zn(OH)(H₂O)₂ bound to a chalcogen", "what_changes": "the group that leaves", "about": "These values are gathered from the members' own records, and the series may have further members that aren't given here. A pair of members is compared in the methods that have both. The methods disagree on it if two put it in opposite orders, each by more than any stated margin, and it's otherwise too close to tell if one is within that margin. Signs are counted likewise. A percentage is null where the mean size is within the margin. Agreement between methods doesn't show that they're right.", "quantities": [{"quantity": "the free-energy barrier at 25 °C, in kJ/mol, as the largest rise from the separate reactants, their complex or an intermediate", "methods_and_checks": ["Each cluster is a free molecule, whose name gives the bond that breaks after a dash, or as atoms 1 and 2 of its SMILES, and one step's rate isn't a film's etch rate. The functionals' values are def2-TZVPD single points by PySCF 2.15.1, in SMD water unless another continuum is named, on B3LYP-D4's structures, which a learned potential proposed, and with B3LYP-D4's vibrations. Any CCSD(T) is Psi4 1.11's DLPNO, with MP2's correction to the basis limit and ωB97M-V's solvation. The separate reactants are the cluster alone, and the etchant with its waters, each at 1 mol/L but for water, which is pure. Every method's barrier is along the path whose top is the lowest found by ωB97M-V, though it may start from a minimum beside that path, and every method's highest free energy is on that same path, which needn't be the lowest by the other methods. These calculations missed their check against measurements. ωB97M-V's barriers are 13 kJ/mol (17%) off on average for molecules in water, and order 49 of 53 clearly different pairs rightly, but its differences are about as far off as the measured ones are large. Against films' etch rates it's 27 kJ/mol (30%) off for Si, Ge and their compounds, and 44 (54%) too low for metals' oxides. It orders only 24 of 35 clear pairs of films rightly, and wrongly makes nitride faster than silica in dilute HF, and Ge slower than Si in H₂O₂.", "A metal starts with at most four neighbours here, fewer than it has in many solids, and so may react far more easily than its film. Its levels include its uptake of water, which is taken to be fast, so they aren't like for like with a nonmetal's. It can take up only the case's own few waters, which it shares with any second metal, so it may still have too few.", "Water's own path also runs in such a bath, so a barrier above water's doesn't mean that this etchant slows the step."], "members": [{"member": "Zn(OH)(H₂O)₂–SH", "note": "Hydrolysis.", "ωB97M-V": 58.9, "PBE0-D3(BJ)": 60.6, "r²SCAN-D4": 61.1, "LC-ωPBE-D3(BJ)": 62.7, "ωB97M-V in C-PCM": 65.8}, {"member": "Zn(OH)(H₂O)₂–SeH", "note": "Hydrolysis.", "ωB97M-V": 41.0, "PBE0-D3(BJ)": 46.8, "r²SCAN-D4": 44.7, "LC-ωPBE-D3(BJ)": 45.5, "ωB97M-V in C-PCM": 41.1}, {"member": "Zn(OH)(H₂O)₂–TeH", "note": "Hydrolysis.", "ωB97M-V": 37.1, "PBE0-D3(BJ)": 44.4, "r²SCAN-D4": 43.2, "LC-ωPBE-D3(BJ)": 42.4, "ωB97M-V in C-PCM": 45.0}], "agreement": {"margin": 4.0, "all methods": {"on_each_member's_sign": {"agree": 3, "disagree": 0}, "on_each_pair's_order": {"agree": 2, "disagree": 0, "too_close_to_tell": 1}}, "PBE0-D3(BJ) against ωB97M-V": {"on_each_member's_sign": {"agree": 3, "disagree": 0}, "on_each_pair's_order": {"agree": 2, "disagree": 0, "too_close_to_tell": 1}, "mean_difference": 4.93, "mean_absolute_difference_as_percent_of_the_mean_size": 10.8, "mean_absolute_difference_in_changes_between_members_as_percent_of_their_mean_size": 25.7}, "r²SCAN-D4 against ωB97M-V": {"on_each_member's_sign": {"agree": 3, "disagree": 0}, "on_each_pair's_order": {"agree": 2, "disagree": 0, "too_close_to_tell": 1}, "mean_difference": 4.0, "mean_absolute_difference_as_percent_of_the_mean_size": 8.8, "mean_absolute_difference_in_changes_between_members_as_percent_of_their_mean_size": 17.9}, "LC-ωPBE-D3(BJ) against ωB97M-V": {"on_each_member's_sign": {"agree": 3, "disagree": 0}, "on_each_pair's_order": {"agree": 2, "disagree": 0, "too_close_to_tell": 1}, "mean_difference": 4.53, "mean_absolute_difference_as_percent_of_the_mean_size": 9.9, "mean_absolute_difference_in_changes_between_members_as_percent_of_their_mean_size": 6.9}, "ωB97M-V in C-PCM against ωB97M-V": {"on_each_member's_sign": {"agree": 3, "disagree": 0}, "on_each_pair's_order": {"agree": 2, "disagree": 0, "too_close_to_tell": 1}, "mean_difference": 4.97, "mean_absolute_difference_as_percent_of_the_mean_size": 10.9, "mean_absolute_difference_in_changes_between_members_as_percent_of_their_mean_size": 35.8}}}, {"quantity": "the path's highest free energy above the separate reactants at 25 °C, in kJ/mol", "methods_and_checks": ["Each cluster is a free molecule, whose name gives the bond that breaks after a dash, or as atoms 1 and 2 of its SMILES, and one step's rate isn't a film's etch rate. The functionals' values are def2-TZVPD single points by PySCF 2.15.1, in SMD water unless another continuum is named, on B3LYP-D4's structures, which a learned potential proposed, and with B3LYP-D4's vibrations. Any CCSD(T) is Psi4 1.11's DLPNO, with MP2's correction to the basis limit and ωB97M-V's solvation. The separate reactants are the cluster alone, and the etchant with its waters, each at 1 mol/L but for water, which is pure. Every method's barrier is along the path whose top is the lowest found by ωB97M-V, though it may start from a minimum beside that path, and every method's highest free energy is on that same path, which needn't be the lowest by the other methods. These calculations missed their check against measurements. ωB97M-V's barriers are 13 kJ/mol (17%) off on average for molecules in water, and order 49 of 53 clearly different pairs rightly, but its differences are about as far off as the measured ones are large. Against films' etch rates it's 27 kJ/mol (30%) off for Si, Ge and their compounds, and 44 (54%) too low for metals' oxides. It orders only 24 of 35 clear pairs of films rightly, and wrongly makes nitride faster than silica in dilute HF, and Ge slower than Si in H₂O₂.", "A metal starts with at most four neighbours here, fewer than it has in many solids, and so may react far more easily than its film. Its levels include its uptake of water, which is taken to be fast, so they aren't like for like with a nonmetal's. It can take up only the case's own few waters, which it shares with any second metal, so it may still have too few.", "Water's own path also runs in such a bath, so a barrier above water's doesn't mean that this etchant slows the step."], "members": [{"member": "Zn(OH)(H₂O)₂–SH", "ωB97M-V": 29.9, "PBE0-D3(BJ)": 27.9, "r²SCAN-D4": 22.1, "LC-ωPBE-D3(BJ)": 39.0, "ωB97M-V in C-PCM": 10.3}, {"member": "Zn(OH)(H₂O)₂–SeH", "ωB97M-V": 12.5, "PBE0-D3(BJ)": 12.5, "r²SCAN-D4": 5.1, "LC-ωPBE-D3(BJ)": 20.5, "ωB97M-V in C-PCM": -9.4}, {"member": "Zn(OH)(H₂O)₂–TeH", "ωB97M-V": 11.4, "PBE0-D3(BJ)": 13.1, "r²SCAN-D4": 6.6, "LC-ωPBE-D3(BJ)": 19.9, "ωB97M-V in C-PCM": -3.9}], "agreement": {"margin": 4.0, "all methods": {"on_each_member's_sign": {"agree": 1, "disagree": 1, "too_close_to_tell": 1}, "on_each_pair's_order": {"agree": 2, "disagree": 0, "too_close_to_tell": 1}}, "PBE0-D3(BJ) against ωB97M-V": {"on_each_member's_sign": {"agree": 3, "disagree": 0}, "on_each_pair's_order": {"agree": 2, "disagree": 0, "too_close_to_tell": 1}, "mean_difference": -0.1, "mean_absolute_difference_as_percent_of_the_mean_size": 6.9, "mean_absolute_difference_in_changes_between_members_as_percent_of_their_mean_size": 20.0}, "r²SCAN-D4 against ωB97M-V": {"on_each_member's_sign": {"agree": 3, "disagree": 0}, "on_each_pair's_order": {"agree": 2, "disagree": 0, "too_close_to_tell": 1}, "mean_difference": -6.67, "mean_absolute_difference_as_percent_of_the_mean_size": 37.2, "mean_absolute_difference_in_changes_between_members_as_percent_of_their_mean_size": 16.2}, "LC-ωPBE-D3(BJ) against ωB97M-V": {"on_each_member's_sign": {"agree": 3, "disagree": 0}, "on_each_pair's_order": {"agree": 2, "disagree": 0, "too_close_to_tell": 1}, "mean_difference": 8.53, "mean_absolute_difference_as_percent_of_the_mean_size": 47.6, "mean_absolute_difference_in_changes_between_members_as_percent_of_their_mean_size": 5.9}, "ωB97M-V in C-PCM against ωB97M-V": {"on_each_member's_sign": {"agree": 1, "disagree": 1, "too_close_to_tell": 1}, "on_each_pair's_order": {"agree": 2, "disagree": 0, "too_close_to_tell": 1}, "mean_difference": -18.9, "mean_absolute_difference_as_percent_of_the_mean_size": 105.6, "mean_absolute_difference_in_changes_between_members_as_percent_of_their_mean_size": 35.7}}}]}